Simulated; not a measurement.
{"formula": "CaPdZnSn2", "space_group": "I-4m2", "property": "Bader charges", "method": {"name": "r²SCAN, with Bader's analysis of the density", "program": "our DFT code", "known_error": "In our tests on over 100 crystals, our DFT code's and VASP's mean charges of an element differed by 0.01 e in the median, and by about 0.3 e at most, in perchlorates, where our DFT code's match a calculation with all the electrons."}, "notes": ["A Bader charge is not an oxidation state: in a salt it's usually smaller, and in an alloy it also counts how the atoms share the space.", "Our own script averages the atoms' charges, and gives any maximum of the density on a bond between two like atoms of a non-metal or metalloid to those atoms.", "Electrons between the atoms, as in an electride, count as an atom's unless the density has a maximum there.", "The values leave out spin–orbit coupling."], "values": {"mean_charges_e": {"Ca": 1.43, "Pd": -0.76, "Zn": 0.06, "Sn": -0.36}, "mean_basin_volumes_Å3": {"Ca": 15.6, "Pd": 23.9, "Zn": 17.6, "Sn": 28.4}}, "structure": {"cell": {"a": 4.445, "c": 11.523}, "sites": [["Ca", "2a", 0, 0, 0], ["Pd", "2c", 0, 0.5, 0.25], ["Zn", "2d", 0, 0.5, 0.75], ["Sn", "4e", 0, 0, 0.3779]], "relaxed_in": "r²SCAN", "starting_structure": "a guess, made by putting other elements into a known structure and scaling its cell"}, "ground_state": {"method": "r²SCAN", "program": "our DFT code", "energy_above_hull_meV_per_atom": 82, "magnetic_order": "none"}, "run_times": {"this_property": ["Our DFT code, r²SCAN single point with Bader charges (5 atoms, 864 k-points): 17 s on 4 vCPUs (AMD EPYC)."]}}